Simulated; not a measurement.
{"formula": "Fr3RhF6", "space_group": "Fm-3m", "property": "Bader charges", "method": {"name": "r²SCAN, with Bader's analysis of the density", "program": "our DFT code", "known_error": "In our tests on over 100 crystals, our DFT code's and VASP's mean charges of an element differed by 0.01 e in the median, and by about 0.3 e at most, in perchlorates, where our DFT code's match a calculation with all the electrons."}, "notes": ["A Bader charge is not an oxidation state: in a salt it's usually smaller, and in an alloy it also counts how the atoms share the space.", "Our own script averages the atoms' charges, and gives any maximum of the density on a bond between two like atoms of a non-metal or metalloid to those atoms.", "The values leave out spin–orbit coupling.", "The remaining notes are on the crystal's structure and ground state.", "Nearly all the compounds of Fr from which the hull is built are copies of like elements' compounds, so a missing competing phase is likelier than usual.", "In our tests on compounds of Rh, Ir, Pd, Pt or Au with oxygen or a halogen, the gap in r²SCAN was typically 30 to 50% narrower than HSE06's, which may itself be too wide.", "With spin–orbit coupling a gap in r²SCAN is usually too narrow, so it needn't be nearer the real one than the gap without."], "values": {"mean_charges_e": {"Fr": 0.94, "Rh": 1.65, "F": -0.74}, "mean_basin_volumes_Å3": {"Fr": 39.4, "Rh": 11.8, "F": 15.9}}, "structure": {"cell": {"a": 9.657}, "sites": [["Fr", "4a", 0, 0, 0], ["Fr", "8c", 0.25, 0.25, 0.25], ["Rh", "4b", 0.5, 0.5, 0.5], ["F", "24e", 0.2943, 0, 0]], "relaxed_in": "r²SCAN", "starting_structure": "a guess, made by putting other elements into another crystal's structure, with its cell estimated from like compounds, by learned potentials and a fit to DFT's volumes"}, "ground_state": {"method": "r²SCAN", "program": "our DFT code", "energy_above_hull_meV_per_atom": 0, "magnetic_order": "none"}, "run_times": {"this_property": ["Our DFT code, r²SCAN single point with Bader charges (10 atoms, 6×6×6 k-mesh): 15 s on 4 vCPUs (Intel Xeon)."]}}